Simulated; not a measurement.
{"formula": "K2Na3At5", "space_group": "C2/m", "property": "Bader charges", "method": {"name": "r²SCAN+rVV10, with Bader's analysis of the density", "program": "our DFT code", "known_error": "In our tests on over 100 crystals, our DFT code's and VASP's mean charges of an element differed by 0.01 e in the median, and by about 0.3 e at most, in perchlorates, where our DFT code's match a calculation with all the electrons."}, "notes": ["A Bader charge is not an oxidation state: in a salt it's usually smaller, and in an alloy it also counts how the atoms share the space.", "Our own script averages the atoms' charges, and gives any maximum of the density on a bond between two like atoms of a non-metal or metalloid to those atoms.", "The values leave out spin–orbit coupling.", "The remaining notes are on the crystal's structure and ground state.", "Nearly all the compounds of At from which the hull is built are copies of like elements' compounds, so a missing competing phase is likelier than usual.", "Spin–orbit coupling, left out unless a result names it, is strong in At. In our r²SCAN tests it raised four astatides' formation energies by 0.2 eV per At atom, lowered KAtF₄'s by as much, and narrowed the astatides' gaps by up to 0.9 eV.", "The gap in r²SCAN+rVV10 is typically 20 to 30% too narrow, by our tests.", "With spin–orbit coupling a gap in r²SCAN+rVV10 is usually too narrow, so it needn't be nearer the real one than the gap without."], "structure": {"cell": {"a": 17.189, "b": 4.74, "c": 12.31, "beta": 125.4}, "sites": [["K", "4i", 0.1693, 0, 0.7663], ["Na", "2a", 0, 0, 0], ["Na", "4i", 0.387, 0, 0.6282], ["At", "2d", 0, 0.5, 0.5], ["At", "4i", 0.198, 0, 0.3039], ["At", "4i", 0.4046, 0, 0.0806]], "relaxed_in": "r²SCAN+rVV10", "starting_structure": "a guess, made by putting other elements into another crystal's structure, with its cell estimated from like compounds, by learned potentials and a fit to DFT's volumes"}, "values": {"mean_charges_e": {"K": 0.83, "Na": 0.85, "At": -0.84}, "mean_basin_volumes_Å3": {"K": 23.9, "Na": 10.9, "At": 64.9}}, "ground_state": {"method": "r²SCAN+rVV10", "program": "our DFT code", "energy_above_hull_meV_per_atom": 32, "magnetic_order": "none"}, "run_times": {"this_property": ["Our DFT code, r²SCAN+rVV10 single point with Bader charges (10 atoms, 108 k-points): 23 s on 16 vCPUs (Intel Xeon)."]}}